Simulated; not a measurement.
{"property": "how strain changes a point defect's energies", "host": "α-Al2O3", "formula": "Al2O3", "defect": "an interstitial Rh", "symbol": "Rh_i", "method": "Plane-wave PAW DFT, in a supercell of 190 sites with one k-point away from Γ, Gaussian smearing of 0.01 eV and no symmetry, at 0 K and without vibrations, dispersion or spin–orbit coupling. Each charge starts from its own lowest site, structure and spin, which a search of many sites, rebonded shapes and random moves had found in r²SCAN and HSE06, without strain. HSE06 relaxed the atoms to 0.005 eV/Å without strain, and to 0.01 at each strain of the series. DD-r²SCAN and r²SCAN each moved the atoms again, without strain. Each method has its own lattice and elastic constants, and its cutoff's middle is 510 eV in HSE06, 570 eV in DD-r²SCAN and 570 eV in r²SCAN. DD-r²SCAN is a dielectric-dependent global hybrid on r²SCAN, whose 32.2% of exact exchange is the inverse of r²SCAN's optical permittivity. G₀W₀ gives only the slope of the host's gap, on r²SCAN's orbitals and lattice and among 4×4×4 k-points. Each relaxed cell was searched for lower electronic states, with an open shell's net spin held. A strained one starts from the unstrained structure and magnetic order, so another form may come lower under strain. Dipoles come from the stress less the perfect supercell's, averaged over the defect's own symmetry. Charged formation energies have Kumagai and Oba's correction, with r²SCAN's static permittivity and its slope in the strain. Their dipoles take the band edge's own slope, in place of the program's estimated offset.", "known_error": "Against measurements, and as a share of their mean size, HSE06 missed the volumes of 12 dopants in Si, Ge, GaAs and diamond by 20% on average, the pressure shifts of 16 levels in Si, Ge, GaAs and InP by 19%, and the traceless dipoles of 6 defects in Si and diamond by 26%, with every clear sign right. Most of those levels' shifts are largely the band's own. No other host was checked, and so no oxide or nitride.", "definitions": "Strain and stress are positive in tension. The conventional cell's a lies along x and its b in the plane of x and y, and tensors are listed as xx, yy, zz, yz, xz and xy. The elastic dipole is minus the formation energy's slope in the strain, with the atoms' chemical potentials fixed. The relaxation volume is that energy's slope in the pressure, where 1 Å³ is 6.24 meV/GPa. It's the crystal's change of volume at a fixed number of sites. An atom's listed neighbours are only its nearest, and may leave out bonds that are over about a tenth longer. A charged defect's values depend on where its electrons go, and have the Fermi level tied to the valence band's top unless they name the conduction band. Where a strain splits either edge, dipoles and slopes take its mean, while the series takes the highest valence state and the lowest conduction one. Under biaxial strain the crystal is a film on the named plane with a free face, and under uniaxial stress a bar along the named direction with free sides, both by linear elasticity. Slopes are for the printed orientation under each equivalent plane or direction. The series takes at each sign the one that lowers the energy most, as if the defect could turn. Each charge is oriented and turned by itself, so the difference of two charges' printed slopes needn't be a level's. The values hold only for the printed form and its copies under the host's symmetry. Any form on an unlike site or along an unlike bond wasn't strained, though it can lie close in energy and have slopes of the other sign.", "notes": ["At the charge +3 the added Rh has taken a site of Al, and the atom between the sites is the Al that it ousted.", "By the search it can also take the charge -2, -1 and 0, at which it wasn't strained.", "All the methods share a supercell and k-point that needn't have the host's symmetry. Where an unpaired electron has nearly equal orbitals to choose from, that can pick one or turn the dipole."], "host_crystal": {"space_group": "R-3c", "a_b_c_Å": {"HSE06": [4.753, 4.753, 12.98], "DD-r²SCAN": [4.719, 4.719, 12.89], "r²SCAN": [4.759, 4.759, 12.996]}, "volume_per_atom_Å3": {"HSE06": 8.46, "DD-r²SCAN": 8.29, "r²SCAN": 8.5}, "bulk_modulus_GPa": {"HSE06": 258, "DD-r²SCAN": 277, "r²SCAN": 255}, "elastic_constants_in_HSE06_GPa": {"C11": 500, "C12": 166, "C13": 121, "C14": 21, "C24": -21, "C33": 503, "C44": 150, "C56": 21, "C66": 167}, "band_gap_eV": {"HSE06": 8.17, "DD-r²SCAN": 10.51, "r²SCAN": 7.15}, "gap_under_pressure_meV_per_GPa": {"HSE06": 51.3, "DD-r²SCAN": 50.2, "r²SCAN": 49.6, "G₀W₀": 56.8}, "dipole_to_add_per_unit_charge_for_the_conduction_band_in_HSE06_eV": [17.6, 17.6, 5.3, 0.0, 0.0, 0.0]}, "states": [{"charge": 3, "net_spin_μB": 0, "structure_in_HSE06": {"point_group_within_0.1_Å": "3", "in_words": "One Rh has 6 O at 1.93 to 2.04 Å, 1 Al at 2.25 Å and 1 Al at 2.54 Å, and lies 0.32 Å from a site of Al, which in the perfect crystal has 6 neighbours at a mean 1.91 Å. One Al lies between the sites, with 6 O at 1.85 to 1.91 Å, 1 Rh at 2.25 Å and 1 Al at 2.30 Å. The host's other largest moves are Al by 0.38 Å.", "nearest_atoms_Å": ["Rh 0.00 0.00 1.12", "Al 0.00 0.00 -1.13", "O -0.79 -1.29 -2.19", "O 1.52 -0.04 -2.19", "O -0.72 1.33 -2.19", "O 0.77 -1.42 -0.12", "O 0.85 1.38 -0.12", "O -1.62 0.05 -0.12", "O -0.72 -1.37 2.28", "O 1.54 0.06 2.28", "O -0.83 1.31 2.28", "Al 0.00 0.00 -3.43", "Al 0.00 0.00 3.66"]}, "Bader_charges_and_volumes_in_HSE06": "Rh +1.25 e and 10.4 Å³; Al +2.57 e and 2.8 Å³; the perfect host's Al +2.59 e and 3.1 Å³; the perfect host's O -1.72 e and 12.0 Å³", "elastic_dipole_eV": {"HSE06": [13.1, 13.1, 58.0, 0.0, 0.0, 0.0], "DD-r²SCAN": [13.7, 13.7, 60.7, 0.0, 0.0, 0.0], "r²SCAN": [14.0, 14.0, 58.7, 0.0, 0.0, 0.0]}, "relaxation_volume_Å3": {"HSE06": 18.1, "DD-r²SCAN": 17.6, "r²SCAN": 18.7}, "relaxation_volume_with_the_Fermi_level_at_the_conduction_band_Å3": {"HSE06": 42.7, "DD-r²SCAN": 41.7, "r²SCAN": 42.6}, "slopes_of_the_formation_energy": {"meV_per_%_of_biaxial_strain": {"(0 0 1)": {"HSE06": 18, "DD-r²SCAN": 19, "r²SCAN": -3}}, "meV_per_%_of_strain_under_uniaxial_stress": {"[1 0 0], [0 1 0], [1 1 0]": {"HSE06": 6, "DD-r²SCAN": 7, "r²SCAN": -1}}}}, {"charge": 2, "net_spin_μB": 1, "structure_in_HSE06": {"point_group_within_0.04_Å": "-1", "in_words": "One Rh lies between the sites, with 6 O at 2.01 to 2.15 Å, 2 Al at 2.27 Å and 6 Al at 2.85 to 2.86 Å. The host's other largest moves are Al by 0.35 Å and Al by 0.35 Å. The largest moments, in μB, are 0.68 on Rh, 0.11 on O and 0.11 on O.", "nearest_atoms_Å": ["Rh 0.00 0.00 0.00", "O -0.89 1.43 1.10", "O -1.68 -0.05 -1.11", "O 1.68 0.05 1.11", "O 0.89 -1.43 -1.10", "O -0.84 -1.57 1.21", "O 0.84 1.57 -1.21", "Al -0.02 -0.04 2.27", "Al 0.02 0.04 -2.27", "Al 0.03 2.85 0.22", "Al 2.46 1.42 -0.27", "Al -2.45 1.45 -0.24", "Al 2.45 -1.45 0.24", "Al -0.03 -2.85 -0.22", "Al -2.46 -1.42 0.27"]}, "Bader_charges_and_volumes_in_HSE06": "Rh +0.75 e and 11.2 Å³", "elastic_dipole_eV": {"HSE06": [15.9, 19.3, 43.1, -3.8, -2.2, 1.4], "DD-r²SCAN": [16.7, 20.2, 45.2, -4.0, -2.3, 1.5], "r²SCAN": [16.7, 20.2, 43.5, -3.9, -2.3, 1.4]}, "relaxation_volume_Å3": {"HSE06": 16.6, "DD-r²SCAN": 16.2, "r²SCAN": 17.1}, "relaxation_volume_with_the_Fermi_level_at_the_conduction_band_Å3": {"HSE06": 33.0, "DD-r²SCAN": 32.3, "r²SCAN": 33.1}, "slopes_of_the_formation_energy": {"meV_per_%_of_biaxial_strain": {"(0 0 1)": {"HSE06": -143, "DD-r²SCAN": -151, "r²SCAN": -164}}, "meV_per_%_of_strain_under_uniaxial_stress": {"[1 0 0]": {"HSE06": -36, "DD-r²SCAN": -38, "r²SCAN": -43}, "[0 1 0]": {"HSE06": -38, "DD-r²SCAN": -40, "r²SCAN": -46}, "[1 1 0]": {"HSE06": -77, "DD-r²SCAN": -82, "r²SCAN": -85}}}}, {"charge": 1, "net_spin_μB": 2, "structure_in_HSE06": {"point_group_within_0.04_Å": "-3", "in_words": "One Rh lies between the sites, with 6 O at 2.15 Å, 2 Al at 2.24 Å and 6 Al at 2.83 Å. The host's other largest moves are Al by 0.31 Å and Al by 0.31 Å. The largest moments, in μB, are 1.45 on Rh.", "nearest_atoms_Å": ["Rh 0.00 0.00 0.00", "O 0.96 1.52 1.18", "O 1.79 -0.07 -1.18", "O -1.79 0.07 1.18", "O -0.84 1.59 -1.18", "O 0.83 -1.59 1.18", "O -0.96 -1.52 -1.18", "Al 0.00 0.00 2.24", "Al 0.00 0.00 -2.24", "Al 2.44 1.42 -0.24", "Al 2.45 -1.41 0.24", "Al -2.44 -1.42 0.24", "Al -2.45 1.41 -0.24", "Al -0.01 2.83 0.24", "Al 0.01 -2.83 -0.24"]}, "Bader_charges_and_volumes_in_HSE06": "Rh +0.31 e and 12.5 Å³", "elastic_dipole_eV": {"HSE06": [22.0, 22.0, 36.1, 0.0, 0.0, 0.0], "DD-r²SCAN": [23.2, 23.2, 38.1, 0.0, 0.0, 0.0], "r²SCAN": [22.7, 22.7, 36.3, 0.0, 0.0, 0.0]}, "relaxation_volume_Å3": {"HSE06": 16.8, "DD-r²SCAN": 16.5, "r²SCAN": 17.3}, "relaxation_volume_with_the_Fermi_level_at_the_conduction_band_Å3": {"HSE06": 25.0, "DD-r²SCAN": 24.5, "r²SCAN": 25.2}, "slopes_of_the_formation_energy": {"meV_per_%_of_biaxial_strain": {"(0 0 1)": {"HSE06": -265, "DD-r²SCAN": -280, "r²SCAN": -282}}, "meV_per_%_of_strain_under_uniaxial_stress": {"[1 0 0], [0 1 0], [1 1 0]": {"HSE06": -93, "DD-r²SCAN": -99, "r²SCAN": -100}}}}], "levels": [{"transition": "(+3/+2)", "above_the_valence_band_eV": {"HSE06": 3.36, "DD-r²SCAN": 4.31, "r²SCAN": 2.59}, "growth_of_its_distance_from_the_valence_band_meV_per_GPa": {"HSE06": -9, "DD-r²SCAN": -9, "r²SCAN": -10}, "growth_of_its_distance_from_the_conduction_band_meV_per_GPa": {"HSE06": 61, "DD-r²SCAN": 59, "r²SCAN": 60}}, {"transition": "(+2/+1)", "above_the_valence_band_eV": {"HSE06": 3.94, "DD-r²SCAN": 4.83, "r²SCAN": 3.13}, "growth_of_its_distance_from_the_valence_band_meV_per_GPa": {"HSE06": 1, "DD-r²SCAN": 2, "r²SCAN": 1}, "growth_of_its_distance_from_the_conduction_band_meV_per_GPa": {"HSE06": 50, "DD-r²SCAN": 48, "r²SCAN": 49}}], "agreement_of_the_methods": "Each of the defect's volumes and slopes has 3 methods. Of the 16 that aren't close to zero, they differ on the sign of 1 (the biaxial slope for the charge +3 on (0 0 1)), and their range is a median 6% of the largest size. They agree on the order of the charges' volumes.", "series_in_HSE06": {"hydrostatic_pressure": {"volume_change_%": [-1.5, 0.0, 1.5], "pressure_GPa": [3.99, 0.0, -3.74], "band_gap_eV": [8.369, 8.17, 7.973], "charge_+3": {"change_in_formation_energy_meV": [446, 0, -430], "the_same_at_the_conduction_band_meV": [1043, 0, -1021], "mean_distance_from_Rh_to_its_6_nearest_O_Å": [1.979, 1.986, 1.994]}, "charge_+2": {"change_in_formation_energy_meV": [407, 0, -394], "the_same_at_the_conduction_band_meV": [805, 0, -789], "mean_distance_from_Rh_to_its_6_nearest_O_Å": [2.054, 2.061, 2.067]}, "charge_+1": {"change_in_formation_energy_meV": [413, 0, -399], "the_same_at_the_conduction_band_meV": [612, 0, -596], "mean_distance_from_Rh_to_its_6_nearest_O_Å": [2.138, 2.146, 2.155]}, "(+3/+2)_above_the_valence_band_eV": [3.319, 3.393], "(+2/+1)_above_the_valence_band_eV": [3.948, 3.942, 3.938]}, "biaxial_strain_on_(0 0 1)": {"strain_%": [-2.0, -1.0, 0.0, 1.0, 2.0], "stress_GPa": [-13.01, -6.29, 0.0, 5.88, 11.37], "volume_change_per_unit_strain": 1.52, "band_gap_eV": [8.594, 8.408, 8.17, 7.843, 7.519], "rise_of_the_valence_top_beyond_its_mean_slope_meV": [222, 88, 0, -2, -6], "charge_+3": {"change_in_formation_energy_meV": [640, 246, 0, 16, 23], "the_same_at_the_conduction_band_meV": [1912, 960, 0, -965, -1930], "mean_distance_from_Rh_to_its_6_nearest_O_Å": [1.974, 1.98, 1.986, 1.993, 1.999]}, "charge_+2": {"change_in_formation_energy_meV": [743, 322, 0, -144, -288], "the_same_at_the_conduction_band_meV": [1591, 798, 0, -798, -1590], "mean_distance_from_Rh_to_its_6_nearest_O_Å": [2.045, 2.053, 2.061, 2.069, 2.077]}, "charge_+1": {"change_in_formation_energy_meV": [750, 353, 0, -268, -536], "the_same_at_the_conduction_band_meV": [1174, 591, 0, -595, -1187], "mean_distance_from_Rh_to_its_6_nearest_O_Å": [2.128, 2.137, 2.146, 2.156, 2.166]}, "(+2/+1)_above_the_valence_band_eV": [3.949, 3.973, 3.942, 3.819, 3.694]}, "uniaxial_stress_along_[1 0 0]_unless_another_is_named": {"strain_%": [-1.0, 0.0, 1.0], "stress_GPa": [-4.3, 0.0, 4.23], "volume_change_per_unit_strain": 0.53, "band_gap_eV": [8.242, 8.17, 8.053], "rise_of_the_valence_top_beyond_its_mean_slope_meV": [40, 0, 0], "charge_+3": {"change_in_formation_energy_meV": [114, 0, 5], "the_same_at_the_conduction_band_meV": [330, 0, -346], "mean_distance_from_Rh_to_its_6_nearest_O_Å": [1.984, 1.986, 1.988]}, "charge_+2": {"direction": ["[1 0 0]", null, "[1 1 0]"], "change_in_formation_energy_meV": [115, 0, -80], "the_same_at_the_conduction_band_meV": [259, 0, -314], "mean_distance_from_Rh_to_its_6_nearest_O_Å": [2.058, 2.061, 2.064]}, "charge_+1": {"change_in_formation_energy_meV": [132, 0, -96], "the_same_at_the_conduction_band_meV": [204, 0, -213], "mean_distance_from_Rh_to_its_6_nearest_O_Å": [2.143, 2.146, 2.15]}, "(+2/+1)_above_the_valence_band_eV": [3.959, 3.942, 3.926]}}, "run_times": ["HSE06 relaxation and search for lower states of the perfect supercell, in the DFT code (190 atoms): 35 s on one H200.", "HSE06 relaxation and search for lower states, in the DFT code, 3 runs (191 atoms): 28 to 34 s each on one H100.", "HSE06 relaxations and searches for lower states under strain of the perfect supercell, in the DFT code (190 atoms): 43 s on one H100.", "HSE06 relaxations and searches for lower states under strain of the perfect supercell, in the DFT code, 3 runs (190 atoms): 38 to 74 s each on one H200.", "HSE06 relaxations and searches for lower states under strain, in the DFT code, 3 runs (191 atoms): 151 to 192 s each on one H100.", "DD-r²SCAN relaxation and search for lower states of the perfect supercell, in the DFT code (190 atoms): 36 s on one H200.", "DD-r²SCAN relaxation and search for lower states, in the DFT code, 3 runs (191 atoms): 39 to 55 s each on one H100.", "r²SCAN relaxation and search for lower states of the perfect supercell, in the DFT code (190 atoms): 118 s on 8 vCPUs (AMD EPYC).", "r²SCAN relaxation and search for lower states, in the DFT code, 3 runs (191 atoms): 199 to 407 s each on 8 vCPUs (AMD EPYC)."]}